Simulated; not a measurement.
{"formula": "La6Al2CO", "space_group": "Fm-3m", "property": "orbital make-up of the electronic states", "method": {"name": "r²SCAN, with Löwdin's projections of the states", "program": "our DFT code", "known_error": "In our tests on 61 crystals, our DFT code and VASP agreed within 0.05 eV on a centre and 1 point on a share nine times in ten, but another choice of orbitals often changes a share by 10 to 60% of itself, and typically moves a centre by 0.1 eV, or by 0.3 for an early metal's d and 0.7 for a metal's p."}, "notes": ["Our DFT code projects the states on free atoms' orbitals, made orthogonal by Löwdin's method, and our own script averages over energy, so counts and shares are approximate.", "A shell's centre is the mean energy of the middle 80% of its filled states, over all its element's atoms, and its marks are the means around their 10% and 90% points. Its count includes its share of the bonds, so a formally empty shell has one too.", "What a shell has below the lowest energy that is counted, as in the 2s bands of N, O and F, is left out, so its count can be short.", "Energies are from the Fermi level, and states are counted down to −12 eV. A shell may have gaps between its marks, so its centre is a mean and needn't be a level. Weight in a distant band can pull a mark far out, and the centre too.", "Densities of states are of both spins, and are converged to about 5%, except beside narrow peaks and in dips. Those at the Fermi level are averaged over about 0.1 eV, so beside a steep edge they take in its tail.", "The rest of the states lies in shells that aren't named, such as most elements' outer s, or in no orbital, as between the atoms. Most metals' empty p shells aren't projected on, so their neighbours' counts and shares take in part of that weight.", "The d shell of La is wide enough to take in part of the neighbours' states, so its weight in the filled states and at the Fermi level can be too high.", "The f shell of La is empty in the free atom, so its count is mixed in from other states, and its weight in the filled states and at the Fermi level depends much on the projection."], "values": {"filled_shells": {"La 5d": {"electrons_per_atom": 2.0, "centre_eV": -1.63, "lower_mark_eV": -5.3, "upper_mark_eV": -0.3}, "La 4f": {"electrons_per_atom": 0.2, "centre_eV": -1.78, "lower_mark_eV": -5.3, "upper_mark_eV": -0.3}, "Al 3p": {"electrons_per_atom": 2.3, "centre_eV": -1.03, "lower_mark_eV": -1.8, "upper_mark_eV": -0.4}, "C 2p": {"electrons_per_atom": 3.0, "centre_eV": -1.79, "lower_mark_eV": -2.5, "upper_mark_eV": -1.5}, "O 2p": {"electrons_per_atom": 4.7, "centre_eV": -5.02, "lower_mark_eV": -5.2, "upper_mark_eV": -3.9}}, "states_at_the_fermi_level_per_eV_per_atom": 0.48, "mean_states_per_eV_per_atom_in_ranges_from_the_fermi_level": {"−1.5 to 0 eV": 0.79, "−0.3 to 0 eV": 0.52, "0 to 0.3 eV": 0.46, "0 to 1.5 eV": 0.96}, "shares_at_the_fermi_level_percent": {"La 5d": 76, "Al 3p": 12, "La 4f": 7, "C 2p": 1, "O 2p": 1, "the rest": 4}, "states_at_the_fermi_level_per_eV_per_atom_of_its_element": {"La 5d": 0.6, "La 4f": 0.058, "Al 3p": 0.28, "C 2p": 0.045, "O 2p": 0.025}}, "structure": {"cell": {"a": 10.261}, "sites": [["La", "24e", 0.2489, 0, 0], ["Al", "8c", 0.25, 0.25, 0.25], ["C", "4a", 0, 0, 0], ["O", "4b", 0.5, 0.5, 0.5]], "relaxed_in": "r²SCAN", "starting_structure": "a guess, made by putting other elements into another crystal's structure, and relaxing or resizing it with learned potentials"}, "ground_state": {"method": "r²SCAN", "program": "our DFT code", "energy_above_hull_meV_per_atom": 0, "magnetic_order": "none"}, "notes_on_the_results": {"notes": ["Within 1.5 eV of the Fermi level the density of states, per eV and atom and averaged over about 0.1 eV, is highest (1.65) at +1.45 eV. Within 1.5 eV of the Fermi level it is lowest (0.35) at +0.30 eV."]}, "run_times": {"this_property": ["Our DFT code, r²SCAN single point with density of states (10 atoms, 6×6×6 k-mesh, 11×11×11 k-mesh for the density of states): 40 s on 4 vCPUs (AMD EPYC)."]}}